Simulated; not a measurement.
{"material": "F-43m GaP(110) on F-43m SiC(110)", "family": "junctions of semiconductors and insulators", "design": {"substrate": "SiC", "film": "GaP", "fit": 1}, "method": "One abrupt interface between two stoichiometric slabs in vacuum, at 0 K, with the film strained to the substrate. Indices are on the axes of each space group's standard setting. Each crystal was relaxed beforehand in r²SCAN+rVV10 in VASP. The learned potential PET-MAD ranked its faces and endings, and with D3 chose the arrangement, and but for magnetic metals and some other magnets set the film's thinning and inner displacements and each slab's far face, which DFT holds as they are. r²SCAN+rVV10 in our DFT code (PAW, 480 eV, dipole correction) relaxed up to 6 Å on each side of the interface, and the same atoms of each slab alone, for up to three pairs of endings. The values are those of the pair with the highest work of separation less the cost of its two cuts, which is the potential's less what the bare slabs gain in DFT. Band edges are those of the unstrained bulk crystals in HSE06, plus any spin–orbit shift from r²SCAN in VASP, lined up by the atoms' potentials in each slab's middle, and followed to the interface along any field there.", "check_against_measurements": {"summary": "The valence offsets were compared with published measurements on 103 pairs, whatever face was measured, and the conduction offsets on 40, many of them derived from measured gaps. They were 0.91 and 0.93 eV off (root mean square). Half of the valence offsets were within 0.38 eV, but 19 missed by over 1 eV, and the worst by 3.9 eV. Sorted afterwards, those with a face that is said to be made neutral by a partly filled plane, or with a warning of a field, did no better than predicting no change, and those with a gap of over 6 eV were about 1.2 eV off. The work and the dipole are unchecked. About a fifth of the library was added after this comparison: most of its magnets, ordered alloys and semimetals, every crystal of over 24 atoms, and those with Pr, Nd or a noble gas.", "properties": {"valence offset": {"bar": "missed, with a mean error in a change of 0.92 eV, against a bar of 0.35 and 1.76 for predicting no change", "least_change_taken_as_resolved": "0.95 eV"}, "conduction offset": {"bar": "missed, with a mean error in a change of 0.70 eV, against a bar of 0.35 and 1.42 for predicting no change", "least_change_taken_as_resolved": "0.95 eV"}}}, "known_limit": "Our DFT code often warns that a k-mesh, which is shifted off Γ, lacks the crystal's symmetry. For 107 bulk crystals with that warning, the HSE06 gaps were within 0.1 eV of VASP's. Its effect on the slabs is untested.", "warnings": ["Nothing tests how far the two crystals would react in time, or whether this interface could be grown. Other faces, endings or oxygen contents can give very different values."], "caution": "Some of these results are doubtful; see the notes after them.", "substrate": {"formula": "SiC", "space_group": "F-43m", "lattice_lengths_A": [4.35, 4.35, 4.35], "face": "(110)", "cells_in_the_ending": 1, "outer_planes_before_relaxing": "SiC, SiC at 1.5 Å", "on_the_relaxed_bare_face": "each element's outermost atom lies at a depth of 0.0 Å for C and 0.2 Å for Si", "hse06_gap_eV": 2.22, "r2scan_rvv10_gap_without_spin_orbit_coupling_eV": 1.68, "spin_orbit_coupling_included": false, "bare_ionisation_energy_eV": 6.72, "bare_electron_affinity_eV": 4.49}, "film": {"formula": "GaP", "space_group": "F-43m", "lattice_lengths_A": [5.434, 5.434, 5.434], "face": "(110)", "cells_in_the_ending": 1, "outer_planes_before_relaxing": "GaP, GaP at 1.9 Å", "on_the_relaxed_bare_face": "each element's outermost atom lies at a depth of 0.0 Å for P and 0.6 Å for Ga", "note": "The lattice lengths are the unstrained crystal's, and the bare levels the strained film's.", "hse06_gap_eV": 2.21, "r2scan_rvv10_gap_without_spin_orbit_coupling_eV": 1.79, "spin_orbit_coupling_included": true, "bare_ionisation_energy_eV": 5.68, "bare_electron_affinity_eV": 3.46}, "fit": "2 cells of GaP(110) on 3 of SiC(110), with [001] along [1-1-2], in 40.1 Å² and 112 atoms; the film is strained by −2.0% and −2.0% in the plane and +1.2% along its normal", "values": {"valence_offset_eV": 0.78, "conduction_offset_eV": 0.77, "work_of_separation_J_per_m2": 2.42, "shortest_distance_across_A": 1.89, "interface_dipole_eV": -0.26, "alignment": "staggered (type II), with the lower conduction edge in SiC and the higher valence edge in GaP"}, "standard_errors": {}, "definitions": {"valence_offset_eV": "The film's valence edge less the substrate's.", "conduction_offset_eV": "The film's conduction edge less the substrate's.", "work_of_separation_J_per_m2": "The energy to part the interface into two relaxed slabs, with the film still strained.", "shortest_distance_across_A": "The shortest distance between an atom of the substrate and one of the film.", "interface_dipole_eV": "How far joining raises the film's levels against the substrate's, from where a common vacuum level puts them."}, "search": ["the learned potential PET-MAD, with D3's dispersion, relaxed 32 placings, and has a work of separation of 2.31 J/m² for this one", "SiC ends, before relaxing and in one cell of its face, in SiC, SiC at 1.5 Å", "GaP ends, before relaxing and in one cell of its face, in GaP, GaP at 1.9 Å"], "other_endings": [], "bonding": "shortest distance across 1.89 Å (P–C, the film's atom first); contacts within 1.17 times their covalent radii and 0.7 Å of both atoms' shortest: P–C 2.5 per nm² at 1.89 Å, Ga–C 5.0 per nm² at 1.97–2.14 Å, P–Si 5.0 per nm² at 2.21–2.51 Å, Ga–Si 2.5 per nm² at 2.45 Å", "structure": {"cell_A": [[3.076, 4.35, 0.0], [-6.152, 4.35, 0.0], [0.0, 0.0, 50.4]], "symbols": "Si C Si C Si C Si C Si C Si C Si C Si C Si C Si C Si C Si C Si C Si C Si C Si C Si C Si C Si C Si C Si C Si C Si C Si C Si C Si C Si C Si C Si C Si C Si C Si C Si C Si C Si C Si C Ga P Ga P Ga P Ga P Ga P Ga P Ga P Ga P Ga P Ga P Ga P Ga P Ga P Ga P Ga P Ga P Ga P Ga P Ga P Ga P", "substrate_atoms": 72, "positions_from_the_learned_potential_A": [[-1.54, 6.3, 7.3], [-3.08, 5.48, 7.06], [-3.08, 4.35, 8.53], [-4.62, 3.29, 8.57], [-1.54, 6.52, 10.14], [-3.08, 5.43, 10.11], [-3.08, 4.35, 11.65], [-4.62, 3.27, 11.65], [-1.54, 6.53, 13.19], [-3.08, 5.44, 13.19], [-3.08, 4.35, 14.73], [-1.54, 7.61, 14.73], [-1.54, 6.53, 16.27], [-3.08, 5.44, 16.27], [-3.08, 4.35, 17.8], [-1.54, 7.61, 17.8], [-1.53, 6.53, 19.34], [-3.08, 5.45, 19.33], [-3.06, 4.35, 20.86], [-4.6, 3.27, 20.88], [-1.52, 6.56, 22.44], [-3.04, 5.47, 22.38], [-3.09, 4.4, 23.9], [-4.62, 3.43, 23.88], [-4.62, 6.3, 7.3], [-0.0, 1.13, 7.06], [-0.0, 0.0, 8.53], [1.54, 3.29, 8.57], [-4.62, 6.52, 10.14], [-0.0, 1.08, 10.11], [-0.0, 0.0, 11.65], [1.54, 3.27, 11.65], [-4.61, 6.53, 13.19], [0.0, 1.09, 13.19], [-6.15, 4.35, 14.73], [1.54, 3.26, 14.73], [1.54, 2.18, 16.27], [0.0, 1.09, 16.27], [-6.15, 4.35, 17.8], [1.54, 3.26, 17.8], [1.54, 2.18, 19.33], [0.0, 1.09, 19.33], [-6.15, 4.35, 20.86], [1.54, 3.27, 20.87], [-4.6, 6.5, 22.37], [-0.02, 1.12, 22.36], [-0.04, 0.08, 23.9], [1.62, 3.16, 23.96], [-1.54, 1.95, 7.3], [-0.0, 5.48, 7.06], [-0.0, 4.35, 8.53], [-1.54, 3.29, 8.57], [-1.54, 2.17, 10.14], [-0.0, 5.43, 10.11], [-0.0, 4.35, 11.65], [-1.54, 3.27, 11.65], [-1.54, 2.18, 13.19], [0.0, 5.44, 13.19], [0.0, 4.35, 14.73], [-1.54, 3.26, 14.73], [-1.54, 2.18, 16.27], [0.0, 5.44, 16.27], [0.0, 4.35, 17.8], [-1.54, 3.26, 17.8], [-1.54, 2.17, 19.34], [-0.0, 5.43, 19.35], [-0.01, 4.34, 20.89], [-1.55, 3.25, 20.88], [-1.58, 2.17, 22.42], [-0.0, 5.39, 22.48], [-0.04, 4.18, 23.99], [-1.59, 3.21, 23.99], [-1.54, 3.73, 42.72], [-0.66, 1.71, 43.34], [1.77, 5.13, 41.25], [-0.56, 5.11, 41.15], [-1.32, 4.03, 39.2], [-0.57, 1.83, 39.25], [1.76, 5.13, 37.29], [-0.56, 5.11, 37.29], [-1.31, 4.05, 35.34], [-0.56, 1.85, 35.34], [1.76, 5.13, 33.4], [-0.56, 5.11, 33.4], [-1.31, 4.05, 31.45], [-0.56, 1.85, 31.45], [1.73, 5.1, 29.52], [-0.58, 5.15, 29.57], [-1.29, 4.04, 27.66], [-0.52, 1.9, 27.66], [-1.11, 1.67, 25.4], [-0.2, 5.2, 25.93], [-4.61, 5.91, 42.72], [-3.74, 3.88, 43.34], [-1.31, 7.31, 41.25], [-3.64, 7.28, 41.15], [-4.4, 6.21, 39.2], [-3.65, 4.0, 39.25], [-1.31, 7.31, 37.29], [-3.63, 7.29, 37.29], [-4.39, 6.22, 35.34], [-3.63, 4.03, 35.34], [-1.31, 7.31, 33.4], [-3.63, 7.29, 33.4], [-4.39, 6.22, 31.45], [-3.63, 4.03, 31.45], [-1.29, 7.34, 29.51], [-3.6, 7.28, 29.47], [-4.42, 6.13, 27.59], [-3.67, 3.94, 27.5], [-1.59, 7.0, 25.69], [-3.86, 6.32, 25.29]], "relaxed_positions_A": [[-1.54, 6.3, 7.3], [-3.08, 5.48, 7.06], [-3.08, 4.35, 8.53], [-4.62, 3.29, 8.57], [-1.54, 6.52, 10.14], [-3.08, 5.43, 10.11], [-3.08, 4.35, 11.65], [-4.62, 3.27, 11.65], [-1.54, 6.53, 13.19], [-3.08, 5.44, 13.19], [-3.08, 4.35, 14.73], [-1.54, 7.61, 14.73], [-1.54, 6.53, 16.27], [-3.08, 5.44, 16.27], [-3.08, 4.35, 17.8], [-1.54, 7.61, 17.8], [-1.53, 6.53, 19.35], [-3.07, 5.44, 19.34], [-3.06, 4.35, 20.87], [-4.6, 3.27, 20.89], [-1.52, 6.55, 22.45], [-3.03, 5.46, 22.39], [-3.1, 4.39, 23.92], [-4.62, 3.42, 23.9], [-4.62, 6.3, 7.3], [-0.0, 1.13, 7.06], [-0.0, 0.0, 8.53], [1.54, 3.29, 8.57], [-4.62, 6.52, 10.14], [-0.0, 1.08, 10.11], [-0.0, 0.0, 11.65], [1.54, 3.27, 11.65], [-4.61, 6.53, 13.19], [0.0, 1.09, 13.19], [-6.15, 4.35, 14.73], [1.54, 3.26, 14.73], [1.54, 2.18, 16.27], [0.0, 1.09, 16.27], [-6.15, 4.35, 17.8], [1.54, 3.26, 17.8], [1.54, 2.17, 19.34], [0.0, 1.09, 19.33], [-6.15, 4.35, 20.86], [1.54, 3.27, 20.87], [-4.6, 6.5, 22.38], [-0.01, 1.12, 22.36], [-0.04, 0.08, 23.91], [1.62, 3.16, 23.97], [-1.54, 1.95, 7.3], [-0.0, 5.48, 7.06], [-0.0, 4.35, 8.53], [-1.54, 3.29, 8.57], [-1.54, 2.17, 10.14], [-0.0, 5.43, 10.11], [-0.0, 4.35, 11.65], [-1.54, 3.27, 11.65], [-1.54, 2.18, 13.19], [0.0, 5.44, 13.19], [0.0, 4.35, 14.73], [-1.54, 3.26, 14.73], [-1.54, 2.18, 16.27], [0.0, 5.44, 16.27], [0.0, 4.35, 17.8], [-1.54, 3.26, 17.8], [-1.54, 2.17, 19.34], [-0.0, 5.43, 19.36], [-0.01, 4.34, 20.9], [-1.55, 3.25, 20.88], [-1.57, 2.16, 22.43], [0.0, 5.39, 22.49], [-0.03, 4.18, 23.99], [-1.59, 3.2, 24.01], [-1.54, 3.75, 42.76], [-0.67, 1.72, 43.37], [1.76, 5.15, 41.29], [-0.56, 5.12, 41.18], [-1.33, 4.05, 39.24], [-0.58, 1.85, 39.28], [1.76, 5.15, 37.32], [-0.56, 5.13, 37.32], [-1.32, 4.06, 35.37], [-0.56, 1.87, 35.37], [1.76, 5.15, 33.43], [-0.56, 5.13, 33.43], [-1.32, 4.06, 31.48], [-0.56, 1.87, 31.48], [1.73, 5.12, 29.54], [-0.59, 5.17, 29.59], [-1.29, 4.07, 27.68], [-0.53, 1.92, 27.68], [-1.11, 1.68, 25.43], [-0.18, 5.21, 25.94], [-4.62, 5.92, 42.76], [-3.74, 3.9, 43.37], [-1.32, 7.32, 41.29], [-3.64, 7.3, 41.18], [-4.4, 6.22, 39.24], [-3.65, 4.02, 39.28], [-1.32, 7.33, 37.32], [-3.64, 7.31, 37.32], [-4.39, 6.24, 35.37], [-3.64, 4.04, 35.37], [-1.32, 7.33, 33.43], [-3.64, 7.31, 33.43], [-4.39, 6.24, 31.48], [-3.64, 4.04, 31.48], [-1.29, 7.36, 29.54], [-3.61, 7.29, 29.5], [-4.43, 6.15, 27.61], [-3.67, 3.96, 27.51], [-1.6, 6.99, 25.71], [-3.88, 6.33, 25.3]], "largest_force_eV_per_A": 0.032}, "notes_on_the_results": {"warnings": ["Alone, the slab of SiC has states deep in its gap, as a face that isn't fully reconstructed does. Its bare levels, the dipole and the work may therefore be far from a real surface's, and so may the line-up where the crystals hardly bond."]}, "run_times": ["structure search with the learned potential PET-MAD and D3 (112 atoms): 252 s on 16 vCPUs (AMD EPYC).", "r²SCAN+rVV10 potentials and edges of a bulk crystal in our DFT code, 2 runs (2 atoms): 3 to 6 s each on 16 vCPUs (AMD EPYC, Intel Xeon).", "HSE06 band edges of a bulk crystal in our DFT code, 2 runs (2 atoms): 8 s each on 16 vCPUs (Intel Xeon).", "r²SCAN+rVV10 relaxation of a slab in our DFT code, 3 runs (40 to 112 atoms): 33 to 97 s each on 16 vCPUs (AMD EPYC, Intel Xeon).", "r²SCAN+rVV10 single point of a slab in our DFT code, 3 runs (40 to 112 atoms): 22 to 71 s each on 16 vCPUs (AMD EPYC, Intel Xeon)."]}